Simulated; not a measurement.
{"formula": "Fr3AlH6", "space_group": "Fm-3m", "property": "Bader charges", "method": {"name": "r²SCAN, with Bader's analysis of the density", "program": "our DFT code", "known_error": "In our tests on over 100 crystals, our DFT code's and VASP's mean charges of an element differed by 0.01 e in the median, and by about 0.3 e at most, in perchlorates, where our DFT code's match a calculation with all the electrons."}, "notes": ["Sites are numbered by element in the order of the structure's list, and are given only where an element's atoms differ by 0.05 e or more.", "A Bader charge is not an oxidation state: in a salt it's usually smaller, and in an alloy it also counts how the atoms share the space.", "Our own script averages the atoms' charges, and gives any maximum of the density on a bond between two like atoms of a non-metal or metalloid to those atoms.", "The values leave out spin–orbit coupling.", "The remaining notes are on the crystal's structure and ground state.", "Nearly all the compounds of Fr from which the hull is built are copies of like elements' compounds, so a missing competing phase is likelier than usual.", "The gap in r²SCAN is typically 20 to 30% too narrow, by our tests."], "structure": {"cell": {"a": 9.382}, "sites": [["Fr", "4a", 0, 0, 0], ["Fr", "8c", 0.25, 0.25, 0.25], ["Al", "4b", 0.5, 0.5, 0.5], ["H", "24e", 0.3106, 0, 0]], "relaxed_in": "r²SCAN", "starting_structure": "a guess, made by putting other elements into another crystal's structure, with its cell estimated from like compounds, by learned potentials and a fit to DFT's volumes"}, "values": {"mean_charges_e": {"Fr": 0.8, "Al": 2.33, "H": -0.79}, "charges_of_unlike_sites_e": {"Fr1": 0.75, "Fr2": 0.82}, "mean_basin_volumes_Å3": {"Fr": 40.3, "Al": 4.8, "H": 13.4}}, "ground_state": {"method": "r²SCAN", "program": "our DFT code", "energy_above_hull_meV_per_atom": 11, "magnetic_order": "none"}, "notes_on_the_results": {"notes": ["The remaining notes are on the crystal's structure and ground state.", "The crystal's relaxation began in space group Immm with 10 atoms in the primitive cell, and ended within 0.03 Å of the higher symmetry of space group Fm-3m."]}, "run_times": {"this_property": ["Our DFT code, r²SCAN single point with Bader charges (10 atoms, 192 k-points): 25 s on 4 vCPUs (Intel Xeon)."]}}